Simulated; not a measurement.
{"material": "amorphous Al₆₈Si₃₂ oxide", "family": "silicate, aluminate and oxynitride glasses", "design": {"Al": 68, "Mg": 0, "Sr": 0, "La": 0, "Y": 0, "Sc": 0, "Ta": 0, "Ti": 0, "nitrogen": 0}, "nominal_atomic_percent": {"Al": 25.56, "Si": 12.03, "O": 62.41}, "method": "One small cell of this glass, which a learned potential quenched from the melt. r²SCAN in the DFT code relaxed the atoms without spin, in a cell whose volume the potential had set, and HSE06 was run on the result. A gap lies between a cell's highest filled and lowest empty levels at Γ, so tail and defect states count. The formation energy is from the elements' crystals and O₂ and N₂ molecules, with no correction. The quench is many orders of magnitude faster than any real melt's, and the glass has no hydrogen or pores, so a deposited film may be denser or lighter. This composition may crystallise or unmix when it is really melted.", "check_against_measurements": "None of these values has been checked against measurements.", "atoms_in_the_cell": {"Al": 20, "O": 48, "Si": 9}, "shows_crystalline_order": false, "formation_energy_ev_per_atom": -3.038, "r2scan_gap_ev": 4.427, "hse06_gap_ev": 5.52, "relaxation": {"converged": true, "steps": 6, "energy_change_ev": -0.076, "largest_force_left_ev_per_angstrom": 0.023}, "structure_from_the_learned_potential": {"cubic_cell_side_angstrom": 9.884, "positions_angstrom": {"Al": [[5.728, 2.346, 3.002], [5.498, 7.593, 9.156], [6.165, 7.05, 6.086], [5.636, 6.74, 2.327], [8.149, 8.727, 1.787], [8.107, 6.564, 3.921], [3.163, 4.314, 1.924], [4.601, 4.561, 4.122], [4.98, 0.052, 6.828], [1.227, 4.92, 4.541], [7.864, 5.727, 1.079], [3.01, 1.342, 0.142], [3.798, 5.503, 6.413], [2.759, 8.343, 2.903], [0.346, 3.17, 1.049], [5.763, 9.06, 3.902], [5.245, 2.943, 7.943], [7.365, 5.244, 7.99], [2.863, 3.9, 8.918], [0.497, 6.114, 2.112]], "O": [[6.327, 6.901, 0.675], [2.139, 0.06, 2.545], [6.227, 6.647, 7.841], [7.174, 4.511, 9.681], [5.618, 9.375, 8.487], [7.136, 8.106, 3.215], [0.456, 2.182, 2.417], [6.079, 3.35, 4.549], [6.762, 3.799, 7.126], [8.933, 7.168, 1.409], [5.698, 1.707, 6.622], [1.055, 6.212, 6.275], [9.801, 6.112, 3.801], [5.647, 8.729, 5.687], [3.111, 5.205, 0.303], [1.42, 4.309, 8.067], [1.711, 4.83, 2.76], [8.994, 5.702, 8.04], [7.105, 5.649, 2.74], [3.312, 0.399, 6.765], [2.173, 2.968, 0.636], [2.169, 7.786, 4.456], [1.235, 8.786, 6.858], [4.226, 4.455, 7.743], [9.519, 4.819, 1.179], [4.567, 8.151, 2.925], [9.411, 9.61, 2.457], [3.852, 7.664, 9.649], [3.366, 7.149, 6.774], [1.371, 6.74, 8.947], [7.082, 9.624, 0.714], [0.421, 3.562, 5.241], [3.822, 2.383, 8.805], [8.266, 2.039, 5.736], [0.507, 0.894, 4.581], [0.777, 1.51, 6.984], [6.839, 2.753, 1.74], [7.727, 6.671, 5.568], [5.202, 5.777, 5.349], [3.005, 4.688, 5.062], [4.54, 0.701, 0.775], [8.958, 2.522, 0.006], [4.17, 3.168, 2.87], [5.848, 0.823, 3.707], [4.394, 5.543, 2.622], [1.964, 7.224, 1.611], [1.956, 0.37, 9.055], [6.402, 1.988, 9.197]], "Si": [[0.682, 5.707, 7.853], [0.674, 0.707, 2.969], [2.592, 6.78, 0.122], [0.062, 2.056, 5.616], [1.827, 0.332, 7.436], [5.894, 0.481, 9.843], [1.982, 7.622, 6.037], [7.45, 2.915, 0.284], [6.822, 2.7, 5.86]]}}, "structure_relaxed_by_dft": {"cubic_cell_side_angstrom": 9.884, "positions_angstrom": {"Al": [[5.714, 2.337, 2.999], [5.513, 7.593, 9.16], [6.169, 7.03, 6.077], [5.659, 6.757, 2.337], [8.148, 8.719, 1.812], [8.109, 6.511, 3.928], [3.173, 4.337, 1.918], [4.595, 4.561, 4.121], [4.985, 0.046, 6.818], [1.227, 4.902, 4.508], [7.882, 5.727, 1.072], [3.005, 1.343, 0.155], [3.765, 5.502, 6.407], [2.749, 8.356, 2.906], [0.339, 3.158, 1.042], [5.762, 9.064, 3.894], [5.24, 2.942, 7.928], [7.379, 5.235, 7.967], [2.86, 3.888, 8.912], [0.498, 6.111, 2.094]], "O": [[6.344, 6.913, 0.676], [2.118, 0.067, 2.535], [6.227, 6.642, 7.836], [7.163, 4.512, 9.673], [5.613, 9.38, 8.501], [7.103, 8.056, 3.223], [0.432, 2.173, 2.413], [6.089, 3.356, 4.543], [6.753, 3.799, 7.106], [8.932, 7.167, 1.409], [5.699, 1.704, 6.613], [1.037, 6.251, 6.286], [9.808, 6.101, 3.784], [5.655, 8.711, 5.686], [3.114, 5.212, 0.29], [1.443, 4.337, 8.045], [1.707, 4.825, 2.736], [9.001, 5.698, 8.075], [7.114, 5.621, 2.724], [3.322, 0.387, 6.762], [2.166, 2.965, 0.614], [2.183, 7.818, 4.47], [1.224, 8.821, 6.855], [4.224, 4.449, 7.73], [9.523, 4.815, 1.164], [4.56, 8.17, 2.919], [9.38, 9.594, 2.543], [3.863, 7.664, 9.646], [3.351, 7.149, 6.784], [1.371, 6.764, 8.948], [7.068, 9.64, 0.758], [0.4, 3.563, 5.219], [3.826, 2.375, 8.802], [8.28, 2.03, 5.739], [0.554, 0.898, 4.599], [0.82, 1.557, 6.998], [6.828, 2.743, 1.737], [7.72, 6.582, 5.579], [5.175, 5.785, 5.349], [2.989, 4.677, 5.054], [4.542, 0.72, 0.795], [8.946, 2.507, 0.008], [4.162, 3.174, 2.875], [5.865, 0.83, 3.737], [4.405, 5.557, 2.631], [1.969, 7.225, 1.604], [1.969, 0.372, 9.054], [6.399, 1.991, 9.194]], "Si": [[0.688, 5.732, 7.85], [0.661, 0.708, 2.982], [2.594, 6.793, 0.12], [0.086, 2.054, 5.621], [1.836, 0.345, 7.439], [5.897, 0.488, 9.856], [1.974, 7.644, 6.05], [7.447, 2.916, 0.285], [6.834, 2.687, 5.846]]}}, "run_times": ["a learned potential's quench at 7 K/ps in LAMMPS, 4 melts to a run, 4 runs (399 atoms): 4,864 to 4,922 s each on 4 vCPUs (Intel Xeon).", "a learned potential's quench of 6 small cells in LAMMPS (80 atoms): 203 s on 4 vCPUs (Intel Xeon).", "r²SCAN relaxation, 6 runs (77 to 80 atoms): 11 to 31 s each on 16 vCPUs (AMD EPYC, Intel Xeon).", "r²SCAN single point, 6 runs (77 to 80 atoms): 5 to 6 s each on 16 vCPUs (AMD EPYC, Intel Xeon).", "HSE06 single point, 6 runs (77 to 80 atoms): 12 to 19 s each on 16 vCPUs (AMD EPYC)."]}